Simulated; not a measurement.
{"series": "Diffusion of the Si vacancy along interfaces of NiSi2 (fluorite)", "what_changes": "the liner or cap", "about": "These values are gathered from the members' own records, and the series may have further members that aren't given here. A pair of members is compared in the methods that have both. The methods disagree on it if two put it in opposite orders, each by more than any stated margin, and it's otherwise too close to tell if one is within that margin. Signs are counted likewise. A percentage is null where the mean size is within the margin. Agreement between methods doesn't show that they're right.", "quantities": [{"quantity": "migration barrier in the easiest direction, in eV", "methods_and_checks": ["r²SCAN forms and saddles in the DFT code, from a learned potential's search, with the other methods as single points on those structures, scaled to their own lattices. They're at 0 K, with one defect in a small periodic cell. Each migration barrier counts from the lowest state in its own cell, so an interface that binds the mover can have a higher one than the crystal and still carry more. A migration barrier leaves out the cost of forming the defect. Antisites weren't sought beside a guest, while one of the host's own defects stands for any small group that was found with that atom less or more. Guests weren't tried inside the liner or cap. This sort missed its lab check, of activation energies along wires' interfaces. Differences between liners or caps were off by 0.39 eV, or 128% of their measured size. Real liners and caps are often amorphous, and ours are crystals. "], "members": [{"member": "coincidence interface of Si-terminated NiSi2(111) with N-terminated TiN(111)", "note": "The clean interface already has Si on a site of the crystal's Ni (1.7 Å from the plane) and Ni on a site of the crystal's Si (4.1 Å from the plane). Sites here are named by their atoms in the clean cell. So a guest or vacancy in such an atom's place is really on the other sublattice, and its binding includes that antisite's removal, while the other element in its place restores the crystal's order.", "r²SCAN": 1.36, "PBEsol": 1.1, "RPBE": 1.19}, {"member": "coincidence interface of Si-terminated NiSi2(111) with O-terminated α-quartz SiO2(0001)", "note": "At the interface its lowest form is Ni on Si and an empty site of Ni, which in r²SCAN is 0.09 eV under the lowest listed one with no antisite. For the Si vacancy, at the interface: in its lowest form the two sides have sheared by 0.4 Å, which one defect couldn't do to a wide interface, so its energy depends on the cell's coverage. The clean interface already has Ni on a site of the crystal's Si (4.9 Å from the plane). Sites here are named by their atoms in the clean cell. So a guest or vacancy in such an atom's place is really on the other sublattice, and its binding includes that antisite's removal, while the other element in its place restores the crystal's order.", "r²SCAN": 1.47, "PBEsol": 1.48, "RPBE": 1.51}, {"member": "coincidence interface of Si-terminated NiSi2(111) with Si-terminated 3C-SiC(111)", "r²SCAN": 1.37, "PBEsol": 1.2, "RPBE": 1.1}, {"member": "coincidence interface of Si-terminated NiSi2(111) with Ta-terminated WC-type TaN(0001)", "r²SCAN": 1.33, "PBEsol": 1.19, "RPBE": 1.11}, {"member": "coincidence interface of Si-terminated NiSi2(111) with Ti-terminated TiN(111)", "r²SCAN": 1.55, "PBEsol": 1.36, "RPBE": 1.32}], "agreement": {"margin": 0.05, "all methods": {"on_each_member's_sign": {"agree": 5, "disagree": 0}, "on_each_pair's_order": {"agree": 6, "disagree": 3, "too_close_to_tell": 1}}, "PBEsol against r²SCAN": {"on_each_member's_sign": {"agree": 5, "disagree": 0}, "on_each_pair's_order": {"agree": 6, "disagree": 1, "too_close_to_tell": 3}, "mean_difference": -0.15, "mean_absolute_difference_as_percent_of_the_mean_size": 10.9, "mean_absolute_difference_in_changes_between_members_as_percent_of_their_mean_size": 107.3}, "RPBE against r²SCAN": {"on_each_member's_sign": {"agree": 5, "disagree": 0}, "on_each_pair's_order": {"agree": 6, "disagree": 1, "too_close_to_tell": 3}, "mean_difference": -0.17, "mean_absolute_difference_as_percent_of_the_mean_size": 13.1, "mean_absolute_difference_in_changes_between_members_as_percent_of_their_mean_size": 123.6}}}, {"quantity": "segregation energy of the lowest state, in eV (negative where it's bound)", "methods_and_checks": ["r²SCAN forms and saddles in the DFT code, from a learned potential's search, with the other methods as single points on those structures, scaled to their own lattices. They're at 0 K, with one defect in a small periodic cell. Each migration barrier counts from the lowest state in its own cell, so an interface that binds the mover can have a higher one than the crystal and still carry more. A migration barrier leaves out the cost of forming the defect. Antisites weren't sought beside a guest, while one of the host's own defects stands for any small group that was found with that atom less or more. Guests weren't tried inside the liner or cap. This sort missed its lab check, of activation energies along wires' interfaces. Differences between liners or caps were off by 0.39 eV, or 128% of their measured size. Real liners and caps are often amorphous, and ours are crystals. "], "members": [{"member": "coincidence interface of Si-terminated NiSi2(111) with N-terminated TiN(111)", "note": "The clean interface already has Si on a site of the crystal's Ni (1.7 Å from the plane) and Ni on a site of the crystal's Si (4.1 Å from the plane). Sites here are named by their atoms in the clean cell. So a guest or vacancy in such an atom's place is really on the other sublattice, and its binding includes that antisite's removal, while the other element in its place restores the crystal's order.", "r²SCAN": 0.02, "PBEsol": -0.07, "RPBE": -0.22}, {"member": "coincidence interface of Si-terminated NiSi2(111) with O-terminated α-quartz SiO2(0001)", "note": "At the interface its lowest form is Ni on Si and an empty site of Ni, which in r²SCAN is 0.09 eV under the lowest listed one with no antisite. For the Si vacancy, at the interface: in its lowest form the two sides have sheared by 0.4 Å, which one defect couldn't do to a wide interface, so its energy depends on the cell's coverage. The clean interface already has Ni on a site of the crystal's Si (4.9 Å from the plane). Sites here are named by their atoms in the clean cell. So a guest or vacancy in such an atom's place is really on the other sublattice, and its binding includes that antisite's removal, while the other element in its place restores the crystal's order.", "r²SCAN": 0.51, "PBEsol": 0.15, "RPBE": -0.14}, {"member": "coincidence interface of Si-terminated NiSi2(111) with Si-terminated 3C-SiC(111)", "r²SCAN": 0.31, "PBEsol": 0.15, "RPBE": 0.06}, {"member": "coincidence interface of Si-terminated NiSi2(111) with Ta-terminated WC-type TaN(0001)", "r²SCAN": 0.18, "PBEsol": 0.04, "RPBE": -0.02}, {"member": "coincidence interface of Si-terminated NiSi2(111) with Ti-terminated TiN(111)", "r²SCAN": 0.12, "PBEsol": 0.04, "RPBE": -0.05}], "agreement": {"margin": 0.05, "all methods": {"on_each_member's_sign": {"agree": 1, "disagree": 1, "too_close_to_tell": 3}, "on_each_pair's_order": {"agree": 6, "disagree": 3, "too_close_to_tell": 1}}, "PBEsol against r²SCAN": {"on_each_member's_sign": {"agree": 2, "disagree": 0, "too_close_to_tell": 3}, "on_each_pair's_order": {"agree": 8, "disagree": 0, "too_close_to_tell": 2}, "mean_difference": -0.166, "mean_absolute_difference_as_percent_of_the_mean_size": 72.8, "mean_absolute_difference_in_changes_between_members_as_percent_of_their_mean_size": 53.8}, "RPBE against r²SCAN": {"on_each_member's_sign": {"agree": 1, "disagree": 1, "too_close_to_tell": 3}, "on_each_pair's_order": {"agree": 6, "disagree": 3, "too_close_to_tell": 1}, "mean_difference": -0.302, "mean_absolute_difference_as_percent_of_the_mean_size": 132.5, "mean_absolute_difference_in_changes_between_members_as_percent_of_their_mean_size": 86.3}}}, {"quantity": "migration barrier in the easiest direction less the perfect crystal's, in eV", "methods_and_checks": ["r²SCAN forms and saddles in the DFT code, from a learned potential's search, with the other methods as single points on those structures, scaled to their own lattices. They're at 0 K, with one defect in a small periodic cell. Each migration barrier counts from the lowest state in its own cell, so an interface that binds the mover can have a higher one than the crystal and still carry more. A migration barrier leaves out the cost of forming the defect. Antisites weren't sought beside a guest, while one of the host's own defects stands for any small group that was found with that atom less or more. Guests weren't tried inside the liner or cap. This sort missed its lab check, of activation energies along wires' interfaces. Differences between liners or caps were off by 0.39 eV, or 128% of their measured size. Real liners and caps are often amorphous, and ours are crystals. "], "members": [{"member": "coincidence interface of Si-terminated NiSi2(111) with N-terminated TiN(111)", "note": "The clean interface already has Si on a site of the crystal's Ni (1.7 Å from the plane) and Ni on a site of the crystal's Si (4.1 Å from the plane). Sites here are named by their atoms in the clean cell. So a guest or vacancy in such an atom's place is really on the other sublattice, and its binding includes that antisite's removal, while the other element in its place restores the crystal's order.", "r²SCAN": -0.02, "PBEsol": -0.14, "RPBE": -0.01}, {"member": "coincidence interface of Si-terminated NiSi2(111) with O-terminated α-quartz SiO2(0001)", "note": "At the interface its lowest form is Ni on Si and an empty site of Ni, which in r²SCAN is 0.09 eV under the lowest listed one with no antisite. For the Si vacancy, at the interface: in its lowest form the two sides have sheared by 0.4 Å, which one defect couldn't do to a wide interface, so its energy depends on the cell's coverage. The clean interface already has Ni on a site of the crystal's Si (4.9 Å from the plane). Sites here are named by their atoms in the clean cell. So a guest or vacancy in such an atom's place is really on the other sublattice, and its binding includes that antisite's removal, while the other element in its place restores the crystal's order.", "r²SCAN": 0.09, "PBEsol": 0.23, "RPBE": 0.31}, {"member": "coincidence interface of Si-terminated NiSi2(111) with Si-terminated 3C-SiC(111)", "r²SCAN": -0.01, "PBEsol": -0.04, "RPBE": -0.1}, {"member": "coincidence interface of Si-terminated NiSi2(111) with Ta-terminated WC-type TaN(0001)", "r²SCAN": -0.05, "PBEsol": -0.06, "RPBE": -0.09}, {"member": "coincidence interface of Si-terminated NiSi2(111) with Ti-terminated TiN(111)", "r²SCAN": 0.17, "PBEsol": 0.11, "RPBE": 0.12}], "agreement": {"margin": 0.05, "all methods": {"on_each_member's_sign": {"agree": 2, "disagree": 0, "too_close_to_tell": 3}, "on_each_pair's_order": {"agree": 6, "disagree": 3, "too_close_to_tell": 1}}, "PBEsol against r²SCAN": {"on_each_member's_sign": {"agree": 2, "disagree": 0, "too_close_to_tell": 3}, "on_each_pair's_order": {"agree": 6, "disagree": 1, "too_close_to_tell": 3}, "mean_difference": -0.016, "mean_absolute_difference_as_percent_of_the_mean_size": 105.9, "mean_absolute_difference_in_changes_between_members_as_percent_of_their_mean_size": 103.6}, "RPBE against r²SCAN": {"on_each_member's_sign": {"agree": 2, "disagree": 0, "too_close_to_tell": 3}, "on_each_pair's_order": {"agree": 6, "disagree": 1, "too_close_to_tell": 3}, "mean_difference": 0.01, "mean_absolute_difference_as_percent_of_the_mean_size": 120.6, "mean_absolute_difference_in_changes_between_members_as_percent_of_their_mean_size": 123.6}}}, {"quantity": "activation energy of that mover's dilute flux in the easiest direction less the perfect crystal's, in eV (with the segregation energy counted)", "methods_and_checks": ["r²SCAN forms and saddles in the DFT code, from a learned potential's search, with the other methods as single points on those structures, scaled to their own lattices. They're at 0 K, with one defect in a small periodic cell. Each migration barrier counts from the lowest state in its own cell, so an interface that binds the mover can have a higher one than the crystal and still carry more. A migration barrier leaves out the cost of forming the defect. Antisites weren't sought beside a guest, while one of the host's own defects stands for any small group that was found with that atom less or more. Guests weren't tried inside the liner or cap. This sort missed its lab check, of activation energies along wires' interfaces. Differences between liners or caps were off by 0.39 eV, or 128% of their measured size. Real liners and caps are often amorphous, and ours are crystals. "], "members": [{"member": "coincidence interface of Si-terminated NiSi2(111) with N-terminated TiN(111)", "note": "The clean interface already has Si on a site of the crystal's Ni (1.7 Å from the plane) and Ni on a site of the crystal's Si (4.1 Å from the plane). Sites here are named by their atoms in the clean cell. So a guest or vacancy in such an atom's place is really on the other sublattice, and its binding includes that antisite's removal, while the other element in its place restores the crystal's order.", "r²SCAN": 0.0, "PBEsol": -0.21, "RPBE": -0.23}, {"member": "coincidence interface of Si-terminated NiSi2(111) with O-terminated α-quartz SiO2(0001)", "note": "At the interface its lowest form is Ni on Si and an empty site of Ni, which in r²SCAN is 0.09 eV under the lowest listed one with no antisite. For the Si vacancy, at the interface: in its lowest form the two sides have sheared by 0.4 Å, which one defect couldn't do to a wide interface, so its energy depends on the cell's coverage. The clean interface already has Ni on a site of the crystal's Si (4.9 Å from the plane). Sites here are named by their atoms in the clean cell. So a guest or vacancy in such an atom's place is really on the other sublattice, and its binding includes that antisite's removal, while the other element in its place restores the crystal's order.", "r²SCAN": 0.6, "PBEsol": 0.37, "RPBE": 0.17}, {"member": "coincidence interface of Si-terminated NiSi2(111) with Si-terminated 3C-SiC(111)", "r²SCAN": 0.3, "PBEsol": 0.11, "RPBE": -0.04}, {"member": "coincidence interface of Si-terminated NiSi2(111) with Ta-terminated WC-type TaN(0001)", "r²SCAN": 0.13, "PBEsol": -0.02, "RPBE": -0.11}, {"member": "coincidence interface of Si-terminated NiSi2(111) with Ti-terminated TiN(111)", "r²SCAN": 0.29, "PBEsol": 0.15, "RPBE": 0.08}], "agreement": {"margin": 0.05, "all methods": {"on_each_member's_sign": {"agree": 2, "disagree": 1, "too_close_to_tell": 2}, "on_each_pair's_order": {"agree": 9, "disagree": 0, "too_close_to_tell": 1}}, "PBEsol against r²SCAN": {"on_each_member's_sign": {"agree": 3, "disagree": 0, "too_close_to_tell": 2}, "on_each_pair's_order": {"agree": 9, "disagree": 0, "too_close_to_tell": 1}, "mean_difference": -0.184, "mean_absolute_difference_as_percent_of_the_mean_size": 69.7, "mean_absolute_difference_in_changes_between_members_as_percent_of_their_mean_size": 17.5}, "RPBE against r²SCAN": {"on_each_member's_sign": {"agree": 2, "disagree": 1, "too_close_to_tell": 2}, "on_each_pair's_order": {"agree": 9, "disagree": 0, "too_close_to_tell": 1}, "mean_difference": -0.29, "mean_absolute_difference_as_percent_of_the_mean_size": 109.8, "mean_absolute_difference_in_changes_between_members_as_percent_of_their_mean_size": 40.1}}}]}